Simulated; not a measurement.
{"formula": "RbCu2Sc3Te6", "space_group": "C2/m", "property": "effective masses", "method": {"name": "r²SCAN+rVV10 without spin–orbit coupling or phonons, as the bare bands' conductivity masses, averaged over each edge's carriers at 300 K", "program": "The DFT code and BoltzTraP2 26.3.1"}, "notes": ["A carrier's mass is the harmonic mean over directions.", "The distance to the next band is the least at one k-point, among the states within 0.1 eV of the edge.", "Spin–orbit coupling on its heavy atoms can change the masses markedly.", "Coordinates of k are in the reciprocal axes of the conventional cell.", "The remaining notes are on the crystal's structure and ground state.", "r²SCAN+rVV10 puts Cu's and Ag's filled d levels too high, so such a compound's gap is typically 0.6 to 1.1 eV too narrow, and can close.", "With spin–orbit coupling a gap in r²SCAN+rVV10 is usually too narrow, so it needn't be nearer the real one than the gap without."], "caution": "Some of these results are doubtful; see the notes after them.", "structure": {"cell": {"a": 17.707, "b": 4.131, "c": 10.283, "beta": 113.95}, "sites": [["Rb", "2a", 0, 0, 0], ["Cu", "4i", 0.2726, 0, 0.0824], ["Sc", "2c", 0, 0, 0.5], ["Sc", "4i", 0.2873, 0, 0.364], ["Te", "4i", 0.1396, 0, 0.422], ["Te", "4i", 0.3019, 0, 0.8553], ["Te", "4i", 0.4259, 0, 0.2837]], "relaxed_in": "r²SCAN+rVV10", "starting_structure": "a guess, made by putting other elements into another crystal's structure, and relaxing or resizing it with learned potentials"}, "values": {"electron_mass_mₑ": 0.67, "electron_masses_by_direction_mₑ": {"at 4° from a": 0.37, "along b": 0.76, "at 4° from the normal to the ab plane": 2.4}, "electron_density_of_states_mass_mₑ": 1.6, "effective_density_of_conduction_states_at_300_K_per_cm3": 5e+19, "conduction_bottom_at": "zone-boundary point k = (0.5, 0.5, 0)", "distance_to_the_next_conduction_band_eV": 0.44, "hole_mass_mₑ": 0.27, "hole_masses_by_direction_mₑ": {"along b": 0.13, "at 2° from [10−1]": 0.4, "at 25° from the normal to the ab plane": 1.3}, "hole_density_of_states_mass_mₑ": 0.37, "effective_density_of_valence_states_at_300_K_per_cm3": 5.7e+18, "valence_top_at": "Γ", "distance_to_the_next_valence_band_eV": 0.45}, "ground_state": {"method": "r²SCAN+rVV10", "program": "dft", "energy_above_hull_meV_per_atom": 0, "magnetic_order": "none"}, "notes_on_the_results": {"notes": ["The gap of these bands, 0.19 eV, is well under HSE06's with spin–orbit coupling, 0.48, so a light band's mass is probably too light."], "on_the_method": {"known_error": "These bands' gap is far from HSE06's, which our tests don't cover, and a light band's mass can then be off by a factor of two or more."}}, "run_times": {"this_property": ["r²SCAN+rVV10 single point with band energies, 6 runs (12 atoms, 81 k-points): from 11 s (bands at 50 k-points) to 39 s (bands at 281 k-points) on 16 vCPUs (Intel Xeon), summing to 2.8 min.", "BoltzTraP2, band interpolation and Boltzmann transport (12 atoms, 3 bands, 733 irreducible k-points): 24 s on 4 vCPUs (AMD EPYC).", "Together these used 47 vCPU-minutes."]}}